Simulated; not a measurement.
{"formula": "La9AlGe3S21", "space_group": "R3", "property": "Bader charges", "method": {"name": "r²SCAN, with Bader's analysis of the density", "program": "our DFT code", "known_error": "In our tests on over 100 crystals, our DFT code's and VASP's mean charges of an element differed by 0.01 e in the median, and by about 0.3 e at most, in perchlorates, where our DFT code's match a calculation with all the electrons."}, "notes": ["Sites are numbered by element in the order of the structure's list, and are given only where an element's atoms differ by 0.05 e or more.", "A Bader charge is not an oxidation state: in a salt it's usually smaller, and in an alloy it also counts how the atoms share the space.", "Our own script averages the atoms' charges, and gives any maximum of the density on a bond between two like atoms of a non-metal or metalloid to those atoms.", "The remaining notes are on the crystal's structure and ground state.", "The gap in r²SCAN is typically 20 to 30% too narrow, by our tests."], "values": {"mean_charges_e": {"La": 1.96, "Al": 2.32, "Ge": 1.44, "S": -1.16}, "charges_of_unlike_sites_e": {"S1": -1.05, "S2": -1.05, "S3": -1.02, "S4": -1.35, "S5": -1.36, "S6": -1.04, "S7": -1.24, "S8": -1.03, "S9": -1.02, "S10": -1.36, "S11": -1.03, "S12": -1.04, "S13": -1.35, "S14": -1.24}, "mean_basin_volumes_Å3": {"La": 20.8, "Al": 5.0, "Ge": 12.1, "S": 27.9}}, "structure": {"cell": {"a": 17.906, "c": 17.609}, "sites": [["La", "9b", 0.0298, 0.8331, 0], ["La", "9b", 0.0339, 0.8474, 0.6644], ["La", "9b", 0.037, 0.8365, 0.3262], ["La", "9b", 0.1674, 0.4682, 0.4936], ["La", "9b", 0.1697, 0.4671, 0.165], ["La", "9b", 0.1799, 0.4802, 0.8321], ["Al", "3a", 0, 0, 0.4073], ["Al", "3a", 0, 0, 0.9073], ["Ge", "9b", 0.0003, 0.3302, 0.0242], ["Ge", "9b", 0.0043, 0.6695, 0.5243], ["S", "9b", 0.006, 0.3368, 0.9005], ["S", "9b", 0.0078, 0.6683, 0.4005], ["S", "9b", 0.0141, 0.4555, 0.4067], ["S", "9b", 0.0214, 0.8945, 0.8296], ["S", "9b", 0.022, 0.8966, 0.4819], ["S", "9b", 0.0243, 0.4553, 0.0733], ["S", "9b", 0.0257, 0.8791, 0.1589], ["S", "9b", 0.0258, 0.4602, 0.7409], ["S", "9b", 0.1211, 0.7698, 0.9081], ["S", "9b", 0.124, 0.0186, 0.9825], ["S", "9b", 0.1239, 0.7624, 0.2389], ["S", "9b", 0.1256, 0.7748, 0.574], ["S", "9b", 0.128, 0.0248, 0.3294], ["S", "9b", 0.1475, 0.0259, 0.658]], "relaxed_in": "r²SCAN", "starting_structure": "a guess, made by putting other elements into another crystal's structure, and relaxing or resizing it with learned potentials"}, "ground_state": {"method": "r²SCAN", "program": "our DFT code", "energy_above_hull_meV_per_atom": 0, "magnetic_order": "none"}, "run_times": {"this_property": ["Our DFT code, r²SCAN single point with Bader charges (68 atoms, 54 k-points): 2.1 min on 16 vCPUs (AMD EPYC)."]}}